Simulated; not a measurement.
{"material": "Cmcm ZrSi(010) on P2₁2₁2₁ Ag₂SiO₃(001)", "family": "metals on semiconductors and insulators", "design": {"substrate": "Ag2SiO3", "film": "ZrSi", "fit": 1}, "method": "One abrupt interface between two stoichiometric slabs in vacuum, at 0 K, with the film strained to the substrate. Indices are on the axes of each space group's standard setting. Each crystal was relaxed beforehand in r²SCAN+rVV10 in VASP. The learned potential PET-MAD ranked its faces and endings, and with D3 chose the arrangement, and but for magnetic metals and some other magnets set the film's thinning and inner displacements and each slab's far face, which DFT holds as they are. r²SCAN+rVV10 in our DFT code (PAW, 480 eV, dipole correction) relaxed up to 6 Å on each side of the interface, and the same atoms of each slab alone, for up to three pairs of endings. The values are those of the pair with the highest work of separation less the cost of its two cuts, which is the potential's less what the bare slabs gain in DFT. Band edges are those of the unstrained bulk crystals in HSE06, plus any spin–orbit shift from r²SCAN in VASP, lined up by the atoms' potentials in each slab's middle, and followed to the interface along any field there.", "check_against_measurements": {"summary": "The barriers were compared with published measurements on 249 pairs, whatever face was measured and with a pair's two barriers related by its measured gap, and were 0.45 eV off for electrons and 0.53 for holes (root mean square), with the largest misses on wide gaps. Their differences between two substrates under one metal beat predicting none, though for electrons only narrowly without the gaps of over 5 eV, but those between two metals on one substrate didn't: they were 0.44 eV off against 0.38, though 70% of those measured at 0.2 eV or more had the right sign. The works were compared with those of 62 pairs, mostly from liquid drops on ceramics or glass and then raised by 28% (the median by which the solid metals' calculated surface energies exceed their liquids' measured surface tensions), and were 0.76 J/m² too high on average, most of all on nitrides, SiC and diamond, and their differences were worse than predicting none (1.04 against 0.54 J/m²). The dipole is unchecked. Where two metals' barriers were calculated to differ by 0.65 eV or more, the measured difference was typically a third of that, so a ranking of metals is the calculation's, and may not hold in real contacts. The 25 electron barriers that were calculated at 0.6 eV or less, with 1.5 eV or more for holes, were 0.5 eV too low on average. About a fifth of the library was added after this comparison: most of its magnets, ordered alloys and semimetals, every crystal of over 24 atoms, and those with Pr, Nd or a noble gas. Eleven electron barriers with those metals, seven of them Cr's, were then 0.77 eV off, or 0.43 without Cr on BN, which was 2.2 eV too low. Three more were stopped unfinished.", "properties": {"electron barrier": {"bar": "missed, with an error in a change of substrate of 0.63 eV, against a bar of 0.40 and 1.31 for predicting no change", "least_change_taken_as_resolved": "0.65 eV"}, "hole barrier": {"bar": "missed, with an error in a change of substrate of 0.80 eV, against a bar of 0.40 and 1.71 for predicting no change", "least_change_taken_as_resolved": "0.8 eV"}}, "failed": {"a barrier's change between two metals on one substrate": "an error of 0.44 eV, against a bar of 0.40 and 0.38 for predicting no change", "work of separation": "an error in a change of 1.04 J/m², against a bar of 0.45 and 0.54 for predicting no change"}}, "known_limit": "Against measurements of liquid metals on crystals with a gap, this method's works of separation did worse than predicting no change. They are those of ideal, clean faces, and can be many times the measured ones, above all on diamond, SiC and nitrides.", "warnings": ["Nothing tests how far the two crystals would react in time, or whether this interface could be grown. Other faces, endings or oxygen contents can give very different values."], "caution": "Some of these results are doubtful; see the notes after them.", "substrate": {"formula": "Ag2SiO3", "space_group": "P2_12_12_1", "lattice_lengths_A": [4.551, 6.998, 9.953], "face": "(001)", "cells_in_the_ending": 1, "outer_planes_before_relaxing": "Ag, O at 0.7 Å, Ag at 1.6 Å, SiO₂ at 2.3 Å", "on_the_relaxed_bare_face": "each element's outermost atom lies at a depth of 0.0 Å for O, 0.2 Å for Ag and 1.1 Å for Si", "hse06_gap_eV": 2.02, "r2scan_rvv10_gap_without_spin_orbit_coupling_eV": 0.99, "spin_orbit_coupling_included": true, "bare_ionisation_energy_eV": 6.89, "bare_electron_affinity_eV": 4.87}, "film": {"formula": "ZrSi", "space_group": "Cmcm", "lattice_lengths_A": [3.763, 9.933, 3.751], "face": "(010)", "cells_in_the_ending": 1, "outer_planes_before_relaxing": "Si, Zr at 0.7 Å, Zr at 2.7 Å", "on_the_relaxed_bare_face": "each element's outermost atom lies at a depth of 0.0 Å for Si and 0.6 Å for Zr", "note": "The lattice lengths are the unstrained crystal's, and the bare levels the strained film's.", "bare_work_function_eV": 4.54}, "fit": "7 cells of ZrSi(010) on 3 of Ag₂SiO₃(001), with [201] along [110], in 95.5 Å² and 264 atoms; the film is strained by +1.7% and −4.9% in the plane and +0.5% along its normal", "values": {"electron_barrier_eV": 0.31, "hole_barrier_eV": 1.71, "work_of_separation_J_per_m2": 2.09, "shortest_distance_across_A": 1.72, "interface_dipole_eV": -0.64}, "standard_errors": {"electron_barrier_eV": 0.2, "hole_barrier_eV": 0.2, "interface_dipole_eV": 0.2}, "definitions": {"electron_barrier_eV": "The substrate's conduction edge less the Fermi level.", "hole_barrier_eV": "The Fermi level less the substrate's valence edge.", "work_of_separation_J_per_m2": "The energy to part the interface into two relaxed slabs, with the film still strained.", "shortest_distance_across_A": "The shortest distance between an atom of the substrate and one of the film.", "interface_dipole_eV": "How far joining raises the film's levels against the substrate's, from where a common vacuum level puts them.", "standard_errors": "Rough allowances for tied endings, a field in a slab, charge in r²SCAN's bands or a semimetal's gap on the k-mesh. They aren't statistical, and leave out the method's own error."}, "search": ["the learned potential PET-MAD, with D3's dispersion, relaxed 32 placings, and has a work of separation of 2.20 J/m² for this one", "Ag₂SiO₃ ends, before relaxing and in one cell of its face, in Ag, O at 0.7 Å, Ag at 1.6 Å, SiO₂ at 2.3 Å", "ZrSi ends, before relaxing and in one cell of its face, in Si, Zr at 0.7 Å, Zr at 2.7 Å"], "other_endings": [], "bonding": "shortest distance across 1.72 Å (Si–O, the film's atom first); contacts within 1.17 times their covalent radii and 0.7 Å of both atoms' shortest: Si–O 1.0 per nm² at 1.72 Å, Zr–O 2.1 per nm² at 1.97–2.03 Å, Si–Ag 11.5 per nm² at 2.48–2.81 Å, Zr–Ag 7.3 per nm² at 2.86–3.19 Å", "structure": {"cell_A": [[4.551, 6.998, 0.0], [-9.102, 6.998, 0.0], [0.0, 0.0, 53.76]], "symbols": "Ag O Ag Si O O O O Si Ag O Ag Ag O Ag Si O O O O Si Ag O Ag Ag O Ag Si O O O O Si Ag O Ag Ag O Ag Si O O O O Si Ag O Ag Ag O Ag Si O O O O Si Ag O Ag Ag O Ag Si O O O O Si Ag O Ag Ag O Ag Si O O O O Si Ag O Ag Ag O Ag Si O O O O Si Ag O Ag Ag O Ag Si O O O O Si Ag O Ag Ag O Ag Si O O O O Si Ag O Ag Ag O Ag Si O O O O Si Ag O Ag Ag O Ag Si O O O O Si Ag O Ag Ag O Ag Si O O O O Si Ag O Ag Ag O Ag Si O O O O Si Ag O Ag Ag O Ag Si O O O O Si Ag O Ag Si Zr Zr Si Si Zr Zr Si Si Zr Zr Si Si Zr Zr Si Si Zr Zr Si Si Zr Zr Si Si Zr Zr Si Si Zr Zr Si Si Zr Zr Si Si Zr Zr Si Si Zr Zr Si Si Zr Zr Si Si Zr Zr Si Si Zr Zr Si Si Zr Zr Si Si Zr Zr Si Si Zr Zr Si Si Zr Zr Si Si Zr Zr Si Si Zr Zr Si Si Zr Zr Si", "substrate_atoms": 180, "positions_from_the_learned_potential_A": [[-2.32, 10.84, 7.28], [-3.69, 12.48, 7.26], [-4.53, 9.42, 8.74], [-4.27, 12.88, 8.68], [-5.39, 4.68, 9.07], [-0.44, 7.31, 8.89], [-2.69, 10.05, 9.94], [-3.14, 12.71, 9.92], [-2.05, 11.51, 10.18], [-1.81, 7.86, 10.56], [-5.91, 4.66, 11.65], [-4.49, 9.83, 11.74], [-4.59, 6.36, 12.21], [-3.17, 8.08, 12.38], [-2.72, 11.43, 13.32], [-2.51, 7.98, 13.86], [-1.38, 9.18, 13.98], [-6.41, 6.54, 14.13], [-4.14, 10.96, 14.85], [-3.65, 8.32, 15.0], [-0.23, 9.51, 15.12], [-5.0, 6.07, 15.66], [-0.93, 9.42, 16.59], [-2.37, 11.16, 16.69], [-2.18, 7.66, 17.26], [-3.62, 12.92, 17.37], [-4.1, 9.57, 18.29], [-4.32, 13.01, 18.83], [-5.45, 4.82, 18.95], [-0.41, 7.46, 19.1], [-2.69, 10.04, 19.83], [-3.18, 12.68, 19.98], [-2.04, 11.48, 20.09], [-1.83, 7.93, 20.63], [-5.9, 4.57, 21.56], [-4.45, 9.83, 21.67], [-4.65, 6.33, 22.24], [-3.2, 8.07, 22.34], [-2.72, 11.43, 23.27], [-2.51, 7.98, 23.81], [-1.38, 9.18, 23.93], [-6.41, 6.54, 24.08], [-4.14, 10.96, 24.8], [-3.65, 8.32, 24.95], [-0.23, 9.51, 25.07], [-5.0, 6.07, 25.61], [-0.91, 9.46, 26.55], [-2.41, 11.18, 26.65], [-2.11, 7.72, 27.23], [-3.73, 12.93, 27.37], [-4.12, 9.53, 28.3], [-4.29, 13.05, 28.89], [-5.34, 4.85, 28.79], [-0.49, 7.33, 29.21], [-2.55, 10.2, 29.76], [-7.52, 5.89, 29.86], [-1.91, 11.65, 29.99], [-3.65, 9.23, 31.38], [-5.76, 4.93, 31.41], [-3.82, 6.47, 31.56], [2.23, 3.84, 7.28], [0.86, 5.48, 7.26], [0.03, 2.42, 8.74], [0.28, 5.89, 8.68], [-5.39, 11.68, 9.07], [-4.99, 7.31, 8.89], [1.87, 3.05, 9.94], [1.41, 5.72, 9.92], [2.5, 4.51, 10.18], [-6.36, 7.86, 10.56], [-5.91, 11.65, 11.65], [0.06, 2.83, 11.74], [-4.59, 13.36, 12.21], [-7.72, 8.08, 12.38], [1.83, 4.43, 13.32], [-7.06, 7.98, 13.86], [-5.93, 9.18, 13.98], [2.69, 6.54, 14.13], [0.41, 3.96, 14.85], [-8.2, 8.32, 15.0], [-4.78, 9.51, 15.12], [-5.0, 13.07, 15.66], [-5.48, 9.42, 16.59], [2.18, 4.16, 16.69], [-6.73, 7.66, 17.26], [0.93, 5.93, 17.37], [0.45, 2.57, 18.29], [0.23, 6.01, 18.83], [-5.45, 11.82, 18.95], [-4.97, 7.46, 19.1], [1.86, 3.04, 19.83], [1.38, 5.68, 19.98], [2.51, 4.48, 20.09], [-6.38, 7.93, 20.63], [-5.9, 11.57, 21.56], [0.1, 2.84, 21.67], [-4.65, 13.33, 22.24], [-7.75, 8.07, 22.34], [1.83, 4.43, 23.27], [-7.06, 7.98, 23.81], [-5.93, 9.18, 23.93], [2.69, 6.54, 24.08], [0.41, 3.96, 24.8], [-8.2, 8.32, 24.95], [-4.78, 9.51, 25.07], [-5.0, 13.07, 25.61], [-5.49, 9.41, 26.54], [2.18, 4.18, 26.68], [-6.75, 7.62, 27.14], [0.96, 6.0, 27.33], [0.52, 2.46, 28.28], [0.26, 5.97, 28.8], [-5.26, 11.77, 29.28], [-4.61, 7.36, 29.38], [-7.07, 9.95, 29.77], [1.43, 5.64, 29.91], [2.5, 4.43, 30.15], [-6.39, 8.16, 31.01], [2.82, 4.55, 31.79], [-0.06, 0.62, 31.41], [-2.32, 3.84, 7.28], [-3.69, 5.48, 7.26], [0.03, 9.42, 8.74], [-4.27, 5.89, 8.68], [-0.84, 4.68, 9.07], [4.11, 7.31, 8.89], [-2.69, 3.05, 9.94], [-3.14, 5.72, 9.92], [-2.05, 4.51, 10.18], [2.74, 7.86, 10.56], [-1.36, 4.66, 11.65], [0.06, 9.83, 11.74], [-0.04, 6.36, 12.21], [1.38, 8.08, 12.38], [-2.72, 4.43, 13.32], [2.04, 7.98, 13.86], [-1.38, 2.18, 13.98], [-1.86, 6.54, 14.13], [-4.14, 3.96, 14.85], [0.9, 8.32, 15.0], [-0.23, 2.52, 15.12], [-0.45, 6.07, 15.66], [-0.93, 2.43, 16.59], [-2.37, 4.16, 16.69], [2.37, 7.66, 17.26], [-3.62, 5.93, 17.37], [0.45, 9.57, 18.29], [-4.32, 6.01, 18.83], [-0.9, 4.82, 18.95], [-0.41, 0.46, 19.1], [-2.69, 3.04, 19.83], [-3.18, 5.68, 19.98], [-2.04, 4.48, 20.09], [2.72, 7.93, 20.63], [-1.35, 4.57, 21.56], [0.1, 9.83, 21.67], [-0.1, 6.33, 22.24], [1.35, 8.07, 22.34], [-2.72, 4.43, 23.27], [2.04, 7.98, 23.81], [-1.38, 2.18, 23.93], [-1.86, 6.54, 24.08], [-4.14, 3.96, 24.8], [0.9, 8.32, 24.95], [-0.23, 2.52, 25.07], [-0.45, 6.07, 25.61], [-0.89, 2.4, 26.55], [-2.37, 4.13, 26.57], [2.42, 7.67, 27.23], [-3.54, 5.99, 27.25], [0.48, 9.5, 28.26], [-4.13, 5.96, 28.75], [-0.74, 4.65, 28.75], [-0.46, 0.44, 29.26], [-2.44, 2.72, 29.68], [-2.98, 5.33, 29.78], [-1.82, 4.17, 29.91], [1.73, 8.11, 31.26], [-1.0, 4.31, 31.3], [-1.08, 8.06, 31.23], [-0.56, 4.38, 46.5], [0.09, 6.88, 45.95], [-0.56, 4.38, 43.78], [0.09, 6.88, 43.16], [1.07, 5.38, 41.58], [-1.53, 5.88, 40.91], [1.07, 5.38, 38.83], [-1.53, 5.88, 38.16], [-0.55, 4.38, 36.54], [0.1, 6.88, 35.95], [-0.61, 4.34, 33.23], [0.1, 6.89, 33.18], [-2.51, 7.38, 46.5], [-1.86, 9.88, 45.95], [-2.51, 7.38, 43.78], [-1.86, 9.88, 43.16], [-0.88, 8.38, 41.58], [-3.48, 8.88, 40.91], [-0.88, 8.38, 38.83], [-3.48, 8.88, 38.16], [-2.5, 7.38, 36.61], [-1.86, 9.88, 35.98], [-2.49, 7.35, 33.93], [-1.85, 9.77, 33.26], [0.74, 9.38, 46.5], [-3.16, 4.88, 45.95], [0.74, 9.38, 43.78], [-3.16, 4.89, 43.16], [-2.18, 3.38, 41.58], [-4.78, 3.88, 40.91], [-2.18, 3.38, 38.83], [-4.78, 3.88, 38.16], [0.74, 9.38, 36.6], [-3.16, 4.88, 36.01], [0.72, 9.36, 33.89], [-3.18, 4.84, 33.37], [-4.46, 10.38, 46.5], [-3.81, 12.88, 45.95], [-4.46, 10.38, 43.78], [-3.81, 12.88, 43.16], [-2.83, 11.38, 41.58], [-5.43, 11.88, 40.91], [-2.83, 11.38, 38.83], [-5.43, 11.88, 38.16], [-4.46, 10.38, 36.62], [-3.81, 12.89, 35.97], [-4.4, 10.43, 33.96], [-3.83, 12.9, 33.23], [-5.76, 5.38, 46.5], [-5.11, 7.88, 45.95], [-5.76, 5.38, 43.78], [-5.11, 7.88, 43.16], [-4.13, 6.38, 41.58], [-6.73, 6.88, 40.91], [-4.13, 6.38, 38.83], [-6.73, 6.88, 38.16], [-5.76, 5.39, 36.55], [-5.1, 7.89, 35.93], [-5.81, 5.33, 33.42], [-5.13, 8.0, 33.18], [2.69, 6.38, 46.5], [-1.21, 1.88, 45.95], [2.69, 6.38, 43.78], [-1.21, 1.89, 43.16], [-0.23, 0.38, 41.58], [1.72, 7.88, 40.91], [-0.23, 0.39, 38.83], [1.72, 7.88, 38.16], [2.69, 6.38, 36.56], [-1.21, 1.88, 35.97], [2.66, 6.29, 33.73], [-1.26, 1.79, 33.29], [-7.71, 8.38, 46.5], [2.04, 3.88, 45.95], [-7.71, 8.38, 43.78], [2.04, 3.89, 43.16], [-6.08, 9.38, 41.58], [0.42, 2.88, 40.91], [-6.08, 9.38, 38.83], [0.42, 2.88, 38.16], [-7.7, 8.39, 36.6], [2.05, 3.89, 35.9], [-7.72, 8.34, 33.89], [2.06, 3.7, 33.08]], "relaxed_positions_A": [[-2.32, 10.84, 7.28], [-3.69, 12.48, 7.26], [-4.53, 9.42, 8.74], [-4.27, 12.88, 8.68], [-5.39, 4.68, 9.07], [-0.44, 7.31, 8.89], [-2.69, 10.05, 9.94], [-3.14, 12.71, 9.92], [-2.05, 11.51, 10.18], [-1.81, 7.86, 10.56], [-5.91, 4.66, 11.65], [-4.49, 9.83, 11.74], [-4.59, 6.36, 12.21], [-3.17, 8.08, 12.38], [-2.72, 11.43, 13.32], [-2.51, 7.98, 13.86], [-1.38, 9.18, 13.98], [-6.41, 6.54, 14.13], [-4.14, 10.96, 14.85], [-3.65, 8.32, 15.0], [-0.23, 9.51, 15.12], [-5.0, 6.07, 15.66], [-0.93, 9.42, 16.59], [-2.37, 11.16, 16.69], [-2.18, 7.66, 17.26], [-3.62, 12.92, 17.37], [-4.1, 9.57, 18.29], [-4.32, 13.01, 18.83], [-5.45, 4.82, 18.95], [-0.41, 7.46, 19.1], [-2.69, 10.04, 19.83], [-3.18, 12.68, 19.98], [-2.04, 11.48, 20.09], [-1.83, 7.93, 20.63], [-5.9, 4.57, 21.56], [-4.45, 9.83, 21.67], [-4.65, 6.33, 22.24], [-3.2, 8.07, 22.34], [-2.72, 11.43, 23.27], [-2.51, 7.98, 23.81], [-1.38, 9.18, 23.93], [-6.41, 6.54, 24.08], [-4.14, 10.96, 24.8], [-3.65, 8.32, 24.95], [-0.23, 9.51, 25.07], [-5.0, 6.07, 25.61], [-0.92, 9.46, 26.55], [-2.43, 11.16, 26.64], [-2.09, 7.7, 27.26], [-3.72, 12.93, 27.34], [-4.09, 9.5, 28.32], [-4.31, 13.01, 28.86], [-5.36, 4.83, 28.73], [-0.48, 7.32, 29.2], [-2.49, 10.13, 29.78], [-7.56, 5.81, 29.82], [-1.9, 11.62, 29.95], [-3.63, 9.26, 31.44], [-5.73, 4.96, 31.35], [-3.79, 6.5, 31.54], [2.23, 3.84, 7.28], [0.86, 5.48, 7.26], [0.03, 2.42, 8.74], [0.28, 5.89, 8.68], [-5.39, 11.68, 9.07], [-4.99, 7.31, 8.89], [1.87, 3.05, 9.94], [1.41, 5.72, 9.92], [2.5, 4.51, 10.18], [-6.36, 7.86, 10.56], [-5.91, 11.65, 11.65], [0.06, 2.83, 11.74], [-4.59, 13.36, 12.21], [-7.72, 8.08, 12.38], [1.83, 4.43, 13.32], [-7.06, 7.98, 13.86], [-5.93, 9.18, 13.98], [2.69, 6.54, 14.13], [0.41, 3.96, 14.85], [-8.2, 8.32, 15.0], [-4.78, 9.51, 15.12], [-5.0, 13.07, 15.66], [-5.48, 9.42, 16.59], [2.18, 4.16, 16.69], [-6.73, 7.66, 17.26], [0.93, 5.93, 17.37], [0.45, 2.57, 18.29], [0.23, 6.01, 18.83], [-5.45, 11.82, 18.95], [-4.97, 7.46, 19.1], [1.86, 3.04, 19.83], [1.38, 5.68, 19.98], [2.51, 4.48, 20.09], [-6.38, 7.93, 20.63], [-5.9, 11.57, 21.56], [0.1, 2.84, 21.67], [-4.65, 13.33, 22.24], [-7.75, 8.07, 22.34], [1.83, 4.43, 23.27], [-7.06, 7.98, 23.81], [-5.93, 9.18, 23.93], [2.69, 6.54, 24.08], [0.41, 3.96, 24.8], [-8.2, 8.32, 24.95], [-4.78, 9.51, 25.07], [-5.0, 13.07, 25.61], [-5.48, 9.42, 26.55], [2.17, 4.17, 26.66], [-6.71, 7.63, 27.19], [0.97, 6.0, 27.3], [0.5, 2.45, 28.26], [0.25, 5.95, 28.76], [-5.3, 11.73, 29.19], [-4.65, 7.36, 29.29], [-7.08, 9.88, 29.72], [1.41, 5.57, 29.87], [2.48, 4.37, 30.09], [-6.33, 8.18, 31.04], [2.85, 4.46, 31.72], [-0.04, 0.59, 31.42], [-2.32, 3.84, 7.28], [-3.69, 5.48, 7.26], [0.03, 9.42, 8.74], [-4.27, 5.89, 8.68], [-0.84, 4.68, 9.07], [4.11, 7.31, 8.89], [-2.69, 3.05, 9.94], [-3.14, 5.72, 9.92], [-2.05, 4.51, 10.18], [2.74, 7.86, 10.56], [-1.36, 4.66, 11.65], [0.06, 9.83, 11.74], [-0.04, 6.36, 12.21], [1.38, 8.08, 12.38], [-2.72, 4.43, 13.32], [2.04, 7.98, 13.86], [-1.38, 2.18, 13.98], [-1.86, 6.54, 14.13], [-4.14, 3.96, 14.85], [0.9, 8.32, 15.0], [-0.23, 2.52, 15.12], [-0.45, 6.07, 15.66], [-0.93, 2.43, 16.59], [-2.37, 4.16, 16.69], [2.37, 7.66, 17.26], [-3.62, 5.93, 17.37], [0.45, 9.57, 18.29], [-4.32, 6.01, 18.83], [-0.9, 4.82, 18.95], [-0.41, 0.46, 19.1], [-2.69, 3.04, 19.83], [-3.18, 5.68, 19.98], [-2.04, 4.48, 20.09], [2.72, 7.93, 20.63], [-1.35, 4.57, 21.56], [0.1, 9.83, 21.67], [-0.1, 6.33, 22.24], [1.35, 8.07, 22.34], [-2.72, 4.43, 23.27], [2.04, 7.98, 23.81], [-1.38, 2.18, 23.93], [-1.86, 6.54, 24.08], [-4.14, 3.96, 24.8], [0.9, 8.32, 24.95], [-0.23, 2.52, 25.07], [-0.45, 6.07, 25.61], [-0.9, 2.41, 26.55], [-2.38, 4.12, 26.55], [2.45, 7.67, 27.3], [-3.52, 5.98, 27.22], [0.47, 9.48, 28.26], [-4.15, 5.95, 28.71], [-0.78, 4.66, 28.68], [-0.47, 0.4, 29.25], [-2.45, 2.72, 29.65], [-3.01, 5.34, 29.75], [-1.83, 4.19, 29.86], [1.75, 8.17, 31.3], [-0.98, 4.32, 31.22], [-1.07, 8.07, 31.23], [-0.55, 4.4, 46.54], [0.1, 6.9, 45.99], [-0.55, 4.4, 43.82], [0.1, 6.9, 43.2], [1.07, 5.4, 41.62], [-1.53, 5.9, 40.95], [1.08, 5.4, 38.88], [-1.53, 5.9, 38.2], [-0.53, 4.41, 36.56], [0.09, 6.92, 35.95], [-0.62, 4.36, 33.16], [0.08, 6.89, 33.15], [-2.5, 7.4, 46.54], [-1.85, 9.9, 45.99], [-2.5, 7.4, 43.82], [-1.85, 9.9, 43.2], [-0.88, 8.4, 41.62], [-3.48, 8.9, 40.95], [-0.88, 8.4, 38.88], [-3.48, 8.9, 38.2], [-2.51, 7.39, 36.64], [-1.87, 9.89, 36.01], [-2.5, 7.34, 33.95], [-1.82, 9.8, 33.29], [0.75, 9.4, 46.54], [-3.15, 4.9, 45.99], [0.75, 9.4, 43.82], [-3.15, 4.91, 43.2], [-2.18, 3.4, 41.62], [-4.78, 3.9, 40.95], [-2.18, 3.4, 38.88], [-4.78, 3.9, 38.2], [0.75, 9.4, 36.63], [-3.16, 4.9, 36.01], [0.75, 9.39, 33.93], [-3.18, 4.83, 33.35], [-4.45, 10.4, 46.54], [-3.8, 12.9, 45.99], [-4.45, 10.4, 43.82], [-3.8, 12.9, 43.2], [-2.83, 11.4, 41.62], [-5.43, 11.9, 40.95], [-2.83, 11.4, 38.88], [-5.43, 11.9, 38.2], [-4.46, 10.4, 36.64], [-3.81, 12.91, 35.99], [-4.41, 10.45, 33.97], [-3.84, 12.9, 33.24], [-5.75, 5.4, 46.54], [-5.1, 7.9, 45.99], [-5.75, 5.4, 43.82], [-5.1, 7.9, 43.2], [-4.13, 6.4, 41.62], [-6.73, 6.9, 40.95], [-4.13, 6.4, 38.88], [-6.73, 6.9, 38.2], [-5.76, 5.4, 36.56], [-5.09, 7.91, 35.95], [-5.81, 5.33, 33.34], [-5.12, 7.98, 33.19], [2.7, 6.4, 46.54], [-1.2, 1.9, 45.99], [2.7, 6.4, 43.82], [-1.2, 1.91, 43.2], [-0.23, 0.4, 41.62], [1.72, 7.9, 40.95], [-0.22, 0.41, 38.88], [1.72, 7.9, 38.2], [2.68, 6.4, 36.57], [-1.2, 1.91, 35.97], [2.63, 6.33, 33.76], [-1.22, 1.82, 33.29], [-7.7, 8.4, 46.54], [2.05, 3.9, 45.99], [-7.7, 8.4, 43.82], [2.05, 3.91, 43.2], [-6.08, 9.4, 41.62], [0.42, 2.9, 40.95], [-6.08, 9.4, 38.88], [0.42, 2.9, 38.2], [-7.69, 8.42, 36.61], [2.07, 3.92, 35.88], [-7.7, 8.37, 33.9], [2.04, 3.77, 33.06]], "largest_force_eV_per_A": 0.033}, "notes_on_the_results": {"warnings": ["The Fermi level has reached r²SCAN's own conduction band, whose carriers hold it back, so the barriers are less sure. The edges are read just behind the relaxed atoms.", "The joined cell has rearranged, moving an atom of Ag in Ag₂SiO₃ by 2.4 Å, and another search could end elsewhere.", "The crystals have begun to react or mix, and the values include that. These atoms have lost at least half of their shortest bonds to their own crystal, and are bonded to the other: 2 Ag of Ag₂SiO₃ (from O to Si).", "Alone, the slab of Ag₂SiO₃ has rearranged, moving an atom of Ag by 3.2 Å. Its bare levels are that slab's, and the work is measured against it."]}, "run_times": ["structure search with the learned potential PET-MAD and D3 (264 atoms): 991 s on 16 vCPUs (AMD EPYC).", "r²SCAN+rVV10 potentials and edges of a bulk crystal in our DFT code (24 atoms): 16 s on 16 vCPUs (AMD EPYC).", "HSE06 band edges of a bulk crystal in our DFT code (24 atoms): 9 s on 60 vCPUs (AMD EPYC).", "r²SCAN+rVV10 relaxation of a slab in our DFT code, 3 runs (84 to 264 atoms): 96 to 2,620 s each on 16 vCPUs (Intel Xeon).", "r²SCAN+rVV10 single point of a slab in our DFT code (264 atoms): 1,426 s on 60 vCPUs (Intel Xeon).", "r²SCAN+rVV10 single point of a slab in our DFT code, 2 runs (84 to 180 atoms): 42 to 822 s each on 16 vCPUs (Intel Xeon)."]}